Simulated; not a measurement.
{"material": "Pbcn MgTe₂O₅(010) on I4/mmm Ba₂PbO₄(112)", "family": "junctions of semiconductors and insulators", "design": {"substrate": "Ba2PbO4", "film": "MgTe2O5", "fit": 1}, "method": "One abrupt interface between two stoichiometric slabs in vacuum, at 0 K, with the film strained to the substrate. Indices are on the axes of each space group's standard setting. Each crystal was relaxed beforehand in r²SCAN+rVV10 in VASP. The learned potential PET-MAD ranked its faces and endings, and with D3 chose the arrangement, and but for magnetic metals and some other magnets set the film's thinning and inner displacements and each slab's far face, which DFT holds as they are. r²SCAN+rVV10 in our DFT code (PAW, 480 eV, dipole correction) relaxed up to 6 Å on each side of the interface, and the same atoms of each slab alone, for up to three pairs of endings. The values are those of the pair with the highest work of separation less the cost of its two cuts, which is the potential's less what the bare slabs gain in DFT. Band edges are those of the unstrained bulk crystals in HSE06, plus any spin–orbit shift from r²SCAN in VASP, lined up by the atoms' potentials in each slab's middle, and followed to the interface along any field there.", "check_against_measurements": {"summary": "The valence offsets were compared with published measurements on 103 pairs, whatever face was measured, and the conduction offsets on 40, many of them derived from measured gaps. They were 0.91 and 0.93 eV off (root mean square). Half of the valence offsets were within 0.38 eV, but 19 missed by over 1 eV, and the worst by 3.9 eV. Sorted afterwards, those with a face that is said to be made neutral by a partly filled plane, or with a warning of a field, did no better than predicting no change, and those with a gap of over 6 eV were about 1.2 eV off. The work and the dipole are unchecked. About a fifth of the library was added after this comparison: most of its magnets, ordered alloys and semimetals, every crystal of over 24 atoms, and those with Pr, Nd or a noble gas.", "properties": {"valence offset": {"bar": "missed, with a mean error in a change of 0.92 eV, against a bar of 0.35 and 1.76 for predicting no change", "least_change_taken_as_resolved": "0.95 eV"}, "conduction offset": {"bar": "missed, with a mean error in a change of 0.70 eV, against a bar of 0.35 and 1.42 for predicting no change", "least_change_taken_as_resolved": "0.95 eV"}}}, "known_limit": "Our DFT code often warns that a k-mesh, which is shifted off Γ, lacks the crystal's symmetry. For 107 bulk crystals with that warning, the HSE06 gaps were within 0.1 eV of VASP's. Its effect on the slabs is untested.", "warnings": ["Only those faces of MgTe₂O₅ that have small cells were tried, so it may have one of lower energy.", "Nothing tests how far the two crystals would react in time, or whether this interface could be grown. Other faces, endings or oxygen contents can give very different values."], "caution": "Some of these results are doubtful; see the notes after them.", "substrate": {"formula": "Ba2PbO4", "space_group": "I4/mmm", "lattice_lengths_A": [4.31, 4.31, 13.245], "face": "(112)", "cells_in_the_ending": 1, "outer_planes_before_relaxing": "O, BaO at 0.5 Å, Pb at 1.4 Å, BaO at 2.2 Å (the cut goes through a plane of O₂, and leaves it partly filled, with O)", "on_the_relaxed_bare_face": "each element's outermost atom lies at a depth of 0.0 Å for O, 0.3 Å for Ba and 0.9 Å for Pb", "hse06_gap_eV": 2.41, "r2scan_rvv10_gap_without_spin_orbit_coupling_eV": 1.74, "spin_orbit_coupling_included": true, "bare_ionisation_energy_eV": 6.02, "bare_electron_affinity_eV": 3.61}, "film": {"formula": "MgTe2O5", "space_group": "Pbcn", "lattice_lengths_A": [7.217, 10.587, 5.939], "face": "(010)", "cells_in_the_ending": 1, "outer_planes_before_relaxing": "MgO₃, Te₂ at 1.0 Å, O₂ at 1.6 Å, O₂ at 2.5 Å", "on_the_relaxed_bare_face": "each element's outermost atom lies at a depth of 0.0 Å for O, 0.3 Å for Mg and 1.0 Å for Te", "note": "The lattice lengths are the unstrained crystal's, and the bare levels the strained film's.", "hse06_gap_eV": 3.27, "r2scan_rvv10_gap_without_spin_orbit_coupling_eV": 2.68, "spin_orbit_coupling_included": true, "bare_ionisation_energy_eV": 6.32, "bare_electron_affinity_eV": 3.05}, "fit": "1 cell of MgTe₂O₅(010) on 1 of Ba₂PbO₄(112), with [001] along [1-10], in 44.4 Å² and 113 atoms; the film is strained by +2.6% and +1.0% in the plane and −1.4% along its normal", "values": {"valence_offset_eV": 1.1, "conduction_offset_eV": 1.96, "work_of_separation_J_per_m2": 1.36, "shortest_distance_across_A": 1.98, "interface_dipole_eV": 1.4, "alignment": "staggered (type II), with the lower conduction edge in Ba₂PbO₄ and the higher valence edge in MgTe₂O₅"}, "standard_errors": {}, "definitions": {"valence_offset_eV": "The film's valence edge less the substrate's.", "conduction_offset_eV": "The film's conduction edge less the substrate's.", "work_of_separation_J_per_m2": "The energy to part the interface into two relaxed slabs, with the film still strained.", "shortest_distance_across_A": "The shortest distance between an atom of the substrate and one of the film.", "interface_dipole_eV": "How far joining raises the film's levels against the substrate's, from where a common vacuum level puts them."}, "search": ["the learned potential PET-MAD, with D3's dispersion, relaxed 32 placings, and has a work of separation of 1.42 J/m² for this one", "Ba₂PbO₄ ends, before relaxing and in one cell of its face, in O, BaO at 0.5 Å, Pb at 1.4 Å, BaO at 2.2 Å (the cut goes through a plane of O₂, and leaves it partly filled, with O)", "MgTe₂O₅ ends, before relaxing and in one cell of its face, in MgO₃, Te₂ at 1.0 Å, O₂ at 1.6 Å, O₂ at 2.5 Å"], "other_endings": [], "bonding": "shortest distance across 1.98 Å (Mg–O, the film's atom first); contacts within 1.17 times their covalent radii and 0.7 Å of both atoms' shortest: Mg–O 2.3 per nm² at 1.98 Å, Te–O 2.3 per nm² at 2.13 Å, O–Ba 11.3 per nm² at 2.61–3.17 Å", "structure": {"cell_A": [[6.096, 0.0, 0.0], [0.0, 7.29, 0.0], [0.0, 0.0, 53.76]], "symbols": "O O Ba Pb Ba O O O O Ba Pb Ba O O O O Ba Pb Ba O O O O Ba Pb Ba O O O O Ba Pb Ba O O O O Ba Pb Ba O O O O Ba Pb Ba O O Mg O O O Te Te O O O O Te Te O O O Mg Mg O O O Te Te O O O O Te Te O O O Mg Mg O O O Te Te O O O O Te Te O O O Mg Mg O O O Te Te O O O O Te Te O O O Mg", "substrate_atoms": 49, "positions_from_the_learned_potential_A": [[3.91, 0.86, 7.08], [0.31, 6.03, 7.09], [2.89, 5.89, 7.34], [5.83, 0.52, 7.93], [2.93, 2.06, 9.09], [0.14, 2.34, 8.88], [1.6, 7.07, 9.37], [4.74, 6.99, 9.6], [3.04, 4.48, 9.84], [0.04, 4.71, 9.93], [3.05, 6.4, 10.83], [0.02, 0.81, 11.67], [3.05, 1.07, 11.75], [4.57, 5.73, 12.22], [1.52, 5.73, 12.22], [0.0, 3.13, 12.71], [3.05, 3.36, 12.81], [6.1, 5.1, 13.61], [3.05, 6.84, 14.41], [6.1, 7.06, 14.51], [1.52, 4.46, 14.99], [4.57, 4.46, 14.99], [3.05, 1.86, 15.47], [6.1, 2.08, 15.58], [3.05, 3.82, 16.38], [0.0, 5.56, 17.18], [3.05, 5.79, 17.28], [4.57, 3.19, 17.76], [1.52, 3.19, 17.76], [0.0, 0.59, 18.24], [3.05, 0.81, 18.34], [6.1, 2.55, 19.15], [3.05, 4.29, 19.95], [6.1, 4.51, 20.05], [1.49, 1.95, 20.63], [4.53, 1.9, 20.5], [2.9, 6.61, 21.02], [0.06, 6.82, 21.03], [3.07, 1.25, 21.94], [0.0, 3.07, 22.77], [3.18, 3.19, 22.88], [4.68, 0.38, 23.09], [1.73, 0.67, 23.6], [0.34, 5.39, 23.78], [3.07, 5.5, 23.89], [6.07, 0.0, 24.62], [3.12, 1.78, 25.57], [5.79, 2.05, 25.24], [4.49, 6.69, 25.91], [2.71, 2.72, 46.36], [5.75, 6.36, 46.63], [1.13, 3.87, 46.67], [4.3, 1.57, 46.68], [1.12, 5.44, 45.69], [4.3, 0.0, 45.69], [3.31, 4.14, 45.14], [2.12, 1.3, 45.14], [0.11, 4.96, 44.15], [5.32, 0.47, 44.16], [4.25, 3.7, 43.59], [1.18, 1.74, 43.59], [3.97, 5.3, 42.66], [1.46, 0.14, 42.66], [2.71, 2.72, 42.7], [5.76, 6.36, 42.57], [2.71, 6.36, 41.38], [5.75, 2.72, 41.32], [4.54, 0.1, 41.21], [0.88, 5.34, 41.21], [4.3, 1.74, 40.34], [1.12, 3.69, 40.34], [2.3, 0.47, 39.85], [3.12, 4.97, 39.86], [5.35, 1.32, 38.85], [0.08, 4.11, 38.85], [1.26, 0.05, 38.36], [4.17, 5.38, 38.36], [1.5, 1.7, 37.5], [3.93, 3.73, 37.5], [2.71, 6.35, 37.39], [5.76, 2.72, 37.32], [2.71, 2.72, 36.17], [5.76, 6.36, 36.1], [0.88, 3.74, 35.98], [4.54, 1.69, 35.99], [1.12, 5.38, 35.12], [4.31, 0.05, 35.12], [3.13, 4.11, 34.63], [2.3, 1.31, 34.63], [0.08, 4.97, 33.63], [5.35, 0.47, 33.64], [4.17, 3.7, 33.14], [1.26, 1.74, 33.15], [3.93, 5.34, 32.28], [1.49, 0.1, 32.28], [2.71, 2.72, 32.17], [5.76, 6.36, 32.1], [2.71, 6.29, 30.97], [5.63, 2.75, 30.71], [4.57, 0.11, 30.71], [0.88, 5.28, 30.84], [4.13, 1.78, 29.94], [1.18, 3.8, 29.74], [2.22, 0.31, 29.56], [2.89, 4.87, 29.21], [4.8, 1.52, 28.2], [0.17, 4.34, 28.25], [0.96, 0.06, 28.22], [3.94, 5.65, 27.64], [1.33, 1.75, 27.48], [3.95, 4.07, 26.61], [2.19, 6.44, 26.93], [5.76, 2.86, 27.04]], "relaxed_positions_A": [[3.91, 0.86, 7.08], [0.31, 6.03, 7.09], [2.89, 5.89, 7.34], [5.83, 0.52, 7.93], [2.93, 2.06, 9.09], [0.14, 2.34, 8.88], [1.6, 7.07, 9.37], [4.74, 6.99, 9.6], [3.04, 4.48, 9.84], [0.04, 4.71, 9.93], [3.05, 6.4, 10.83], [0.02, 0.81, 11.67], [3.05, 1.07, 11.75], [4.57, 5.73, 12.22], [1.52, 5.73, 12.22], [0.0, 3.13, 12.71], [3.05, 3.36, 12.81], [6.1, 5.1, 13.61], [3.05, 6.84, 14.41], [6.1, 7.06, 14.51], [1.52, 4.46, 14.99], [4.57, 4.46, 14.99], [3.05, 1.86, 15.47], [6.1, 2.08, 15.58], [3.05, 3.82, 16.38], [0.0, 5.56, 17.18], [3.05, 5.79, 17.28], [4.57, 3.19, 17.76], [1.52, 3.19, 17.76], [0.0, 0.59, 18.24], [3.05, 0.81, 18.34], [6.1, 2.55, 19.15], [3.05, 4.29, 19.95], [6.1, 4.51, 20.05], [1.5, 1.96, 20.6], [4.54, 1.89, 20.47], [2.89, 6.63, 20.98], [0.08, 6.83, 21.04], [3.07, 1.27, 21.92], [0.0, 3.08, 22.75], [3.19, 3.22, 22.82], [4.67, 0.41, 23.07], [1.71, 0.71, 23.54], [0.36, 5.43, 23.71], [3.06, 5.52, 23.89], [6.07, 0.02, 24.6], [3.11, 1.79, 25.56], [5.79, 2.07, 25.2], [4.5, 6.71, 25.87], [2.71, 2.73, 46.34], [5.75, 6.37, 46.61], [1.12, 3.88, 46.65], [4.29, 1.58, 46.66], [1.11, 5.45, 45.67], [4.29, 0.01, 45.67], [3.31, 4.15, 45.12], [2.12, 1.31, 45.12], [0.1, 4.97, 44.13], [5.31, 0.48, 44.14], [4.24, 3.71, 43.57], [1.17, 1.75, 43.57], [3.96, 5.31, 42.64], [1.45, 0.15, 42.64], [2.71, 2.73, 42.68], [5.75, 6.37, 42.55], [2.71, 6.37, 41.36], [5.75, 2.73, 41.3], [4.54, 0.11, 41.19], [0.88, 5.35, 41.19], [4.3, 1.75, 40.32], [1.12, 3.7, 40.32], [2.29, 0.48, 39.83], [3.12, 4.98, 39.84], [5.34, 1.33, 38.83], [0.07, 4.12, 38.83], [1.25, 0.06, 38.34], [4.16, 5.39, 38.34], [1.49, 1.71, 37.48], [3.92, 3.74, 37.48], [2.7, 6.36, 37.37], [5.76, 2.73, 37.3], [2.71, 2.73, 36.15], [5.76, 6.37, 36.08], [0.87, 3.75, 35.96], [4.54, 1.7, 35.97], [1.12, 5.39, 35.1], [4.3, 0.06, 35.1], [3.13, 4.12, 34.61], [2.3, 1.32, 34.61], [0.07, 4.98, 33.61], [5.34, 0.48, 33.62], [4.17, 3.71, 33.12], [1.25, 1.75, 33.13], [3.92, 5.35, 32.26], [1.49, 0.11, 32.26], [2.71, 2.73, 32.15], [5.75, 6.37, 32.08], [2.71, 6.3, 30.96], [5.63, 2.75, 30.67], [4.56, 0.13, 30.68], [0.87, 5.28, 30.81], [4.13, 1.8, 29.92], [1.17, 3.79, 29.73], [2.18, 0.31, 29.53], [2.89, 4.88, 29.16], [4.79, 1.52, 28.17], [0.16, 4.33, 28.23], [0.96, 0.06, 28.18], [3.93, 5.65, 27.63], [1.32, 1.73, 27.44], [3.95, 4.09, 26.58], [2.21, 6.44, 26.9], [5.75, 2.86, 27.02]], "largest_force_eV_per_A": 0.019}, "notes_on_the_results": {"warnings": ["Ba₂PbO₄'s bare levels, and so the dipole, are those of its partly filled plane, and may be far from a real surface's. So may the line-up, where the crystals hardly bond."]}, "run_times": ["structure search with the learned potential PET-MAD and D3 (113 atoms): 474 s on 16 vCPUs (AMD EPYC).", "r²SCAN+rVV10 potentials and edges of a bulk crystal in our DFT code, 2 runs (7 to 32 atoms): 8 to 9 s each on 16 vCPUs (AMD EPYC, Intel Xeon).", "HSE06 band edges of a bulk crystal in our DFT code (7 atoms): 12 s on 16 vCPUs (Intel Xeon).", "HSE06 band edges of a bulk crystal in our DFT code (32 atoms): 12 s on 60 vCPUs (AMD EPYC).", "r²SCAN+rVV10 relaxation of a slab in our DFT code, 3 runs (49 to 113 atoms): 51 to 528 s each on 16 vCPUs (AMD EPYC, Intel Xeon).", "r²SCAN+rVV10 single point of a slab in our DFT code, 3 runs (49 to 113 atoms): 33 to 116 s each on 16 vCPUs (AMD EPYC)."]}